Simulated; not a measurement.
{"property": "how strain changes a point defect's energies", "host": "rhombohedral LaAlO3", "formula": "LaAlO3", "defect": "Mg on a site of Al paired with Si on a site of Al", "symbol": "Mg_Al–Si_Al", "method": "Plane-wave PAW DFT, in a supercell of 160 sites with one k-point away from Γ, Gaussian smearing of 0.01 eV and no symmetry, at 0 K and without vibrations, dispersion or spin–orbit coupling. Each charge starts from its own lowest site, structure and spin, which a search of many sites, rebonded shapes and random moves had found in r²SCAN and HSE06, without strain and with an older build. HSE06 relaxed the atoms to 0.005 eV/Å without strain, and to 0.01 at each strain of the series. DD-r²SCAN, r²SCAN and HSEsol each moved the atoms again, without strain. Each method has its own lattice and elastic constants, and its cutoff's middle is 510 eV in HSE06, 570 eV in DD-r²SCAN, 570 eV in r²SCAN and 570 eV in HSEsol. DD-r²SCAN is a dielectric-dependent global hybrid on r²SCAN, whose 22.6% of exact exchange is the inverse of r²SCAN's optical permittivity. Each relaxed cell was searched for lower electronic states, with an open shell's net spin held. A strained one starts from the unstrained structure and magnetic order, so another form may come lower under strain. Dipoles come from the stress less the perfect supercell's, averaged over the defect's own symmetry. Charged formation energies have Kumagai and Oba's correction, with r²SCAN's static permittivity and its slope in the strain. Their dipoles take the band edge's own slope, in place of the program's estimated offset.", "known_error": "Against measurements, and as a share of their mean size, HSE06 missed the volumes of 12 dopants in Si, Ge, GaAs and diamond by 20% on average, the pressure shifts of 16 levels in Si, Ge, GaAs and InP by 19%, and the traceless dipoles of 6 defects in Si and diamond by 26%, with every clear sign right. Most of those levels' shifts are largely the band's own. No other host was checked, and so no oxide or nitride.", "definitions": "Strain and stress are positive in tension. The conventional cell's a lies along x and its b in the plane of x and y, and tensors are listed as xx, yy, zz, yz, xz and xy. The elastic dipole is minus the formation energy's slope in the strain, with the atoms' chemical potentials fixed. The relaxation volume is that energy's slope in the pressure, where 1 Å³ is 6.24 meV/GPa. It's the crystal's change of volume at a fixed number of sites. An atom's listed neighbours are only its nearest, and may leave out bonds that are over about a tenth longer. A charged defect's values depend on where its electrons go, and have the Fermi level tied to the valence band's top unless they name the conduction band. Where a strain splits either edge, dipoles and slopes take its mean, while the series takes the highest valence state and the lowest conduction one. Under biaxial strain the crystal is a film on the named plane with a free face, and under uniaxial stress a bar along the named direction with free sides, both by linear elasticity. Slopes are for the printed orientation under each equivalent plane or direction. The series takes at each sign the one that lowers the energy most, as if the defect could turn. Each charge is oriented and turned by itself, so the difference of two charges' printed slopes needn't be a level's. The values hold only for the printed form and its copies under the host's symmetry. Any form on an unlike site or along an unlike bond wasn't strained, though it can lie close in energy and have slopes of the other sign.", "notes": ["This host's stress is far from linear in a strain of 1%, so its elastic constants, and the volumes and slopes that rest on them, are rough.", "All the methods share a supercell and k-point that needn't have the host's symmetry. Where an unpaired electron has nearly equal orbitals to choose from, that can pick one or turn the dipole.", "r²SCAN has no value for the charge +2, since a carrier spread over the supercell.", "At a biaxial strain of -1% in HSE06, the charge +2 may have changed its form, as an atom moved 0.19 Å and its energy is 19 meV higher than the stresses account for.", "The series has no value for the charge +2 at a biaxial strain of -2%, since the whole supercell distorted, so the strained host may not be stable around it.", "r²SCAN has no value for the charge +1, since a carrier spread over the supercell.", "At a biaxial strain of -2% in HSE06, the charge +1 may have changed its form, as its energy is 165 meV higher than the stresses account for.", "The series has no value for the charge +1 at a biaxial strain of -1%, since the whole supercell distorted, so the strained host may not be stable around it.", "The series has no value for the charge 0 at a biaxial strain of -2% and a biaxial strain of -1%, since the whole supercell distorted, so the strained host may not be stable around it."], "host_crystal": {"space_group": "R-3c", "a_b_c_Å": {"HSE06": [5.359, 5.359, 13.07], "DD-r²SCAN": [5.341, 5.341, 13.046], "r²SCAN": [5.369, 5.369, 13.111], "HSEsol": [5.32, 5.32, 12.979]}, "volume_per_atom_Å3": {"HSE06": 10.83, "DD-r²SCAN": 10.74, "r²SCAN": 10.91, "HSEsol": 10.6}, "bulk_modulus_GPa": {"HSE06": 200, "DD-r²SCAN": 211, "r²SCAN": 200, "HSEsol": 211}, "elastic_constants_in_HSE06_GPa": {"C11": 333, "C12": 166, "C13": 95, "C14": 47, "C24": -47, "C33": 425, "C44": 115, "C56": 47, "C66": 83}, "band_gap_eV": {"HSE06": 5.46, "DD-r²SCAN": 6.22, "r²SCAN": 4.39, "HSEsol": 5.35}, "gap_under_pressure_meV_per_GPa": {"HSE06": -9.1, "DD-r²SCAN": -8.3, "r²SCAN": -5.9, "HSEsol": -11.1}, "dipole_to_add_per_unit_charge_for_the_conduction_band_in_HSE06_eV": [-3.9, -3.9, 2.6, 0.0, 0.0, 0.0]}, "states": [{"charge": 2, "net_spin_μB": 2, "structure_in_HSE06": {"point_group_within_0.04_Å": "1", "in_words": "One Mg has 6 O at 1.97 to 2.08 Å, and lies on a site of Al, which in the perfect crystal has 6 neighbours at a mean 1.90 Å. One Si has 6 O at 1.75 to 1.83 Å, and lies on a site of Al, which in the perfect crystal has 6 neighbours at a mean 1.90 Å. The largest moments, in μB, are 0.43 on O, 0.42 on O, 0.39 on O and 0.39 on O.", "nearest_atoms_Å": ["Mg 1.34 0.75 -1.08", "Si -1.34 -0.75 1.08", "O -0.19 0.13 0.10", "O -2.52 -1.66 2.09", "O -1.51 0.69 2.16", "O 0.01 -1.38 2.12", "O -2.71 -0.15 0.05", "O -1.17 -2.22 0.00", "O 1.16 -0.85 -2.21", "O 0.08 1.82 -2.16", "O 2.90 1.38 -2.16", "O 2.60 -0.28 0.18", "O 1.68 2.38 0.16", "O 2.71 -1.63 2.05", "O 2.75 3.19 2.08"]}, "Bader_charges_and_volumes_in_HSE06": "Mg +1.74 e and 4.2 Å³; Si +3.31 e and 2.6 Å³; the perfect host's Al +2.59 e and 3.1 Å³; the perfect host's La +2.19 e and 16.3 Å³; the perfect host's O -1.59 e and 11.6 Å³", "elastic_dipole_eV": {"HSE06": [9.6, 6.7, -0.2, 1.9, -3.2, -2.2], "DD-r²SCAN": [9.7, 7.1, -0.5, 2.1, -3.6, -2.0], "HSEsol": [9.2, 6.4, -0.6, 1.9, -3.3, -2.3]}, "relaxation_volume_Å3": {"HSE06": 4.4, "DD-r²SCAN": 4.2, "HSEsol": 3.9}, "relaxation_volume_with_the_Fermi_level_at_the_conduction_band_Å3": {"HSE06": 1.5, "DD-r²SCAN": 1.6, "HSEsol": 0.4}, "slopes_of_the_formation_energy": {"meV_per_%_of_biaxial_strain": {"(0 0 1)": {"HSE06": -164, "DD-r²SCAN": -170, "HSEsol": -159}}, "meV_per_%_of_strain_under_uniaxial_stress": {"[1 0 0]": {"HSE06": -47, "DD-r²SCAN": -47, "HSEsol": -39}, "[1 1 0]": {"HSE06": -19, "DD-r²SCAN": -29, "HSEsol": -13}, "[0 1 0]": {"HSE06": -43, "DD-r²SCAN": -44, "HSEsol": -36}}}}, {"charge": 1, "net_spin_μB": 1, "structure_in_HSE06": {"point_group_within_0.04_Å": "1", "in_words": "One Mg has 6 O at 1.97 to 2.08 Å, and lies on a site of Al, which in the perfect crystal has 6 neighbours at a mean 1.90 Å. One Si has 6 O at 1.74 to 1.83 Å, and lies on a site of Al, which in the perfect crystal has 6 neighbours at a mean 1.90 Å. The largest moments, in μB, are 0.43 on O and 0.38 on O.", "nearest_atoms_Å": ["Mg 1.33 0.77 -1.09", "Si -1.33 -0.77 1.09", "O -0.19 0.09 0.09", "O -2.51 -1.66 2.11", "O -1.50 0.70 2.15", "O 0.03 -1.37 2.14", "O -2.70 -0.18 0.05", "O -1.16 -2.25 0.03", "O 0.06 1.76 -2.22", "O 1.16 -0.86 -2.21", "O 1.58 2.37 0.06", "O 2.91 1.35 -2.17", "O 2.60 -0.29 0.17", "O 2.73 -1.63 2.06"]}, "Bader_charges_and_volumes_in_HSE06": "Mg +1.74 e and 4.1 Å³; Si +3.31 e and 2.6 Å³", "elastic_dipole_eV": {"HSE06": [7.8, 3.0, 0.6, 4.3, -0.1, 0.3], "DD-r²SCAN": [7.3, 3.3, 0.3, 4.8, -0.1, 0.3], "HSEsol": [7.5, 2.6, 0.2, 4.4, -0.1, 0.3]}, "relaxation_volume_Å3": {"HSE06": 3.1, "DD-r²SCAN": 2.8, "HSEsol": 2.7}, "relaxation_volume_with_the_Fermi_level_at_the_conduction_band_Å3": {"HSE06": 1.6, "DD-r²SCAN": 1.5, "HSEsol": 0.9}, "slopes_of_the_formation_energy": {"meV_per_%_of_biaxial_strain": {"(0 0 1)": {"HSE06": -105, "DD-r²SCAN": -105, "HSEsol": -100}}, "meV_per_%_of_strain_under_uniaxial_stress": {"[1 0 0]": {"HSE06": -33, "DD-r²SCAN": -26, "HSEsol": -26}, "[1 1 0]": {"HSE06": -23, "DD-r²SCAN": -29, "HSEsol": -20}, "[0 1 0]": {"HSE06": -13, "DD-r²SCAN": -19, "HSEsol": -10}}}}, {"charge": 0, "net_spin_μB": 0, "structure_in_HSE06": {"point_group_within_0.1_Å": "1", "in_words": "One Mg has 6 O at 1.99 to 2.06 Å, and lies on a site of Al, which in the perfect crystal has 6 neighbours at a mean 1.90 Å. One Si has 6 O at 1.74 to 1.82 Å, and lies on a site of Al, which in the perfect crystal has 6 neighbours at a mean 1.90 Å.", "nearest_atoms_Å": ["Mg 1.34 0.77 -1.09", "Si -1.34 -0.77 1.09", "O -0.21 0.09 0.09", "O -2.52 -1.66 2.12", "O -1.53 0.70 2.14", "O 0.03 -1.36 2.14", "O -1.16 -2.26 0.05", "O -2.72 -0.20 0.05", "O 1.13 -0.83 -2.24", "O 2.65 -0.22 0.03", "O 1.55 2.38 0.06", "O 0.03 1.77 -2.20", "O 2.85 1.41 -2.23"]}, "Bader_charges_and_volumes_in_HSE06": "Mg +1.74 e and 4.1 Å³; Si +3.31 e and 2.6 Å³", "elastic_dipole_eV": {"HSE06": [3.4, 2.7, 2.5, -0.2, -0.1, 0.5], "DD-r²SCAN": [3.1, 2.6, 2.4, -0.1, -0.1, 0.5], "r²SCAN": [3.0, 2.7, 2.5, -0.1, -0.2, 0.6], "HSEsol": [3.0, 2.3, 2.3, -0.2, -0.2, 0.6]}, "relaxation_volume_Å3": {"HSE06": 2.3, "DD-r²SCAN": 2.1, "r²SCAN": 2.2, "HSEsol": 1.9}, "slopes_of_the_formation_energy": {"meV_per_%_of_biaxial_strain": {"(0 0 1)": {"HSE06": -49, "DD-r²SCAN": -46, "r²SCAN": -46, "HSEsol": -43}}, "meV_per_%_of_strain_under_uniaxial_stress": {"[1 0 0]": {"HSE06": -17, "DD-r²SCAN": -16, "r²SCAN": -14, "HSEsol": -15}, "[1 1 0]": {"HSE06": -15, "DD-r²SCAN": -16, "r²SCAN": -18, "HSEsol": -15}, "[0 1 0]": {"HSE06": -1, "DD-r²SCAN": -1, "r²SCAN": 1, "HSEsol": 6}}}}], "levels": [{"transition": "(+2/+1)", "above_the_valence_band_eV": {"HSE06": 0.12, "DD-r²SCAN": 0.51, "HSEsol": 0.08}, "growth_of_its_distance_from_the_valence_band_meV_per_GPa": {"HSE06": -8, "DD-r²SCAN": -9, "HSEsol": -8}, "growth_of_its_distance_from_the_conduction_band_meV_per_GPa": {"HSE06": -1, "DD-r²SCAN": 0, "HSEsol": -3}}, {"transition": "(+1/0)", "above_the_valence_band_eV": {"HSE06": 0.21, "DD-r²SCAN": 0.6, "HSEsol": 0.17}, "growth_of_its_distance_from_the_valence_band_meV_per_GPa": {"HSE06": -5, "DD-r²SCAN": -5, "HSEsol": -5}, "growth_of_its_distance_from_the_conduction_band_meV_per_GPa": {"HSE06": -4, "DD-r²SCAN": -3, "HSEsol": -6}}], "agreement_of_the_methods": "Each of the defect's volumes and slopes has 3 to 4 methods. Of the 19 that aren't close to zero, they agree on every sign, and their range is a median 18% of the largest size. They agree on the order of the charges' volumes.", "series_in_HSE06": {"hydrostatic_pressure": {"volume_change_%": [-1.5, 0.0, 1.5], "pressure_GPa": [3.1, 0.0, -2.89], "band_gap_eV": [5.426, 5.456, 5.486], "charge_+2": {"change_in_formation_energy_meV": [80, 0, -85], "the_same_at_the_conduction_band_meV": [19, 0, -26], "mean_distance_from_Mg_to_its_6_nearest_O_Å": [2.0, 2.017, 2.033], "mean_distance_from_Si_to_its_6_nearest_O_Å": [1.796, 1.803, 1.811]}, "charge_+1": {"change_in_formation_energy_meV": [56, 0, -61], "the_same_at_the_conduction_band_meV": [26, 0, -31], "mean_distance_from_Mg_to_its_6_nearest_O_Å": [1.994, 2.009, 2.025], "mean_distance_from_Si_to_its_6_nearest_O_Å": [1.795, 1.803, 1.81]}, "charge_0": {"change_in_formation_energy_meV": [42, 0, -45], "mean_distance_from_Mg_to_its_6_nearest_O_Å": [1.988, 2.002, 2.017], "mean_distance_from_Si_to_its_6_nearest_O_Å": [1.796, 1.803, 1.81]}, "(+2/+1)_above_the_valence_band_eV": [0.097, 0.121, 0.145], "(+1/0)_above_the_valence_band_eV": [0.193, 0.208, 0.224]}, "biaxial_strain_on_(0 0 1)": {"strain_%": [-2.0, -1.0, 0.0, 1.0, 2.0], "stress_GPa": [-9.81, -4.72, 0.0, 4.4, 8.5], "volume_change_per_unit_strain": 1.55, "band_gap_eV": [5.244, 5.36, 5.456, 5.516, 5.526], "rise_of_the_valence_top_beyond_its_mean_slope_meV": [13, 3, 0, 23, 87], "charge_+2": {"change_in_formation_energy_meV": [null, 123, 0, -127, -186], "the_same_at_the_conduction_band_meV": [null, -70, 0, -7, -47], "mean_distance_from_Mg_to_its_6_nearest_O_Å": [null, 1.995, 2.017, 2.036, 2.056], "mean_distance_from_Si_to_its_6_nearest_O_Å": [null, 1.796, 1.803, 1.812, 1.82]}, "charge_+1": {"change_in_formation_energy_meV": [225, null, 0, -89, -149], "the_same_at_the_conduction_band_meV": [13, null, 0, -29, -79], "mean_distance_from_Mg_to_its_6_nearest_O_Å": [1.978, null, 2.009, 2.027, 2.046], "mean_distance_from_Si_to_its_6_nearest_O_Å": [1.788, null, 1.803, 1.811, 1.819]}, "charge_0": {"change_in_formation_energy_meV": [null, null, 0, -55, -119], "mean_distance_from_Mg_to_its_6_nearest_O_Å": [null, null, 2.002, 2.019, 2.037], "mean_distance_from_Si_to_its_6_nearest_O_Å": [null, null, 1.803, 1.811, 1.819]}, "(+2/+1)_above_the_valence_band_eV": [null, null, 0.121, 0.159, 0.158], "(+1/0)_above_the_valence_band_eV": [null, null, 0.208, 0.242, 0.238]}, "uniaxial_stress_along_[1 0 0]_unless_another_is_named": {"strain_%": [-1.0, 0.0, 1.0], "stress_GPa": [-2.82, 0.0, 3.0], "volume_change_per_unit_strain": 0.34, "band_gap_eV": [4.99, 5.456, 5.163], "rise_of_the_valence_top_beyond_its_mean_slope_meV": [78, 0, 32], "charge_+2": {"direction": ["[1 1 0]", null, "[1 0 0]"], "change_in_formation_energy_meV": [203, 0, 38], "the_same_at_the_conduction_band_meV": [-730, 0, -549], "mean_distance_from_Mg_to_its_6_nearest_O_Å": [2.011, 2.017, 2.02], "mean_distance_from_Si_to_its_6_nearest_O_Å": [1.802, 1.803, 1.805]}, "charge_+1": {"direction": ["[0 1 0]", null, "[1 0 0]"], "change_in_formation_energy_meV": [104, 0, 15], "the_same_at_the_conduction_band_meV": [-362, 0, -278], "mean_distance_from_Mg_to_its_6_nearest_O_Å": [2.005, 2.009, 2.012], "mean_distance_from_Si_to_its_6_nearest_O_Å": [1.801, 1.803, 1.805]}, "charge_0": {"direction": ["[0 1 0]", null, "[1 0 0]"], "change_in_formation_energy_meV": [2, 0, -15], "mean_distance_from_Mg_to_its_6_nearest_O_Å": [2.0, 2.002, 2.007], "mean_distance_from_Si_to_its_6_nearest_O_Å": [1.801, 1.803, 1.805]}, "(+2/+1)_above_the_valence_band_eV": [0.022, 0.121, 0.098], "(+1/0)_above_the_valence_band_eV": [0.106, 0.208, 0.178]}}, "run_times": ["HSE06 relaxation and search for lower states of the perfect supercell, in the DFT code (160 atoms): 37 s on one H200.", "HSE06 relaxation and search for lower states, in the DFT code, 3 runs (160 atoms): 37 to 68 s each on one H100.", "HSE06 relaxations and searches for lower states under strain of the perfect supercell, in the DFT code, 5 runs (160 atoms): 50 to 96 s each on one H200.", "HSE06 relaxations and searches for lower states under strain, in the DFT code, 3 runs (160 atoms): 203 to 269 s each on one H100.", "DD-r²SCAN relaxation and search for lower states of the perfect supercell, in the DFT code (160 atoms): 49 s on one H200.", "DD-r²SCAN relaxation and search for lower states, in the DFT code, 3 runs (160 atoms): 42 to 73 s each on one H100.", "r²SCAN relaxation and search for lower states of the perfect supercell, in the DFT code (160 atoms): 339 s on 8 vCPUs (AMD EPYC).", "r²SCAN relaxation and search for lower states, in the DFT code, 3 runs (160 atoms): 223 to 1,000 s each on 8 vCPUs (AMD EPYC 9755).", "HSEsol relaxation and search for lower states of the perfect supercell, in the DFT code (160 atoms): 37 s on one H200.", "HSEsol relaxation and search for lower states, in the DFT code, 3 runs (160 atoms): 42 to 64 s each on one H100."]}